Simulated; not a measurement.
{"material": "R-3m Ge₄As₂Te₇(0001) on R-3 ZnGeO₃(0001)", "family": "junctions of semiconductors and insulators", "design": {"substrate": "ZnGeO3", "film": "Ge4As2Te7", "fit": 1}, "method": "One abrupt interface between two stoichiometric slabs in vacuum, at 0 K, with the film strained to the substrate. Indices are on the axes of each space group's standard setting. Each crystal was relaxed beforehand in r²SCAN+rVV10 in VASP. The learned potential PET-MAD ranked its faces and endings, and with D3 chose the arrangement, and but for magnetic metals and some other magnets set the film's thinning and inner displacements and each slab's far face, which DFT holds as they are. r²SCAN+rVV10 in our DFT code (PAW, 480 eV, dipole correction) relaxed up to 6 Å on each side of the interface, and the same atoms of each slab alone, for up to three pairs of endings. The values are those of the pair with the highest work of separation less the cost of its two cuts, which is the potential's less what the bare slabs gain in DFT. Band edges are those of the unstrained bulk crystals in HSE06, plus any spin–orbit shift, lined up by the atoms' potentials in each slab's middle, and followed to the interface along any field there. The spin–orbit shifts of Ge₄As₂Te₇ are HSE06's own, on that build. They're how far the whole zone's edges move, against the mean potential, when the coupling is turned on. The spin–orbit shifts of ZnGeO₃ are from r²SCAN in VASP. A bare slab's levels follow its field only until a band edge reaches the Fermi level, but the dipole follows it all the way, as the joined cell's levels do.", "check_against_measurements": {"summary": "The valence offsets were compared with published measurements on 103 pairs, whatever face was measured, and the conduction offsets on 40, many of them derived from measured gaps. They were 0.91 and 0.93 eV off (root mean square). Half of the valence offsets were within 0.38 eV, but 19 missed by over 1 eV, and the worst by 3.9 eV. Sorted afterwards, those with a face that is said to be made neutral by a partly filled plane, or with a warning of a field, did no better than predicting no change, and those with a gap of over 6 eV were about 1.2 eV off. The work and the dipole are unchecked. About a fifth of the library was added after this comparison: most of its magnets, ordered alloys and semimetals, every crystal of over 24 atoms, and those with Pr, Nd or a noble gas.", "properties": {"valence offset": {"bar": "missed, with a mean error in a change of 0.92 eV, against a bar of 0.35 and 1.76 for predicting no change", "least_change_taken_as_resolved": "0.95 eV"}, "conduction offset": {"bar": "missed, with a mean error in a change of 0.70 eV, against a bar of 0.35 and 1.42 for predicting no change", "least_change_taken_as_resolved": "0.95 eV"}}}, "known_limit": "Our DFT code often warns that a k-mesh, which is shifted off Γ, lacks the crystal's symmetry. For 107 bulk crystals with that warning, the HSE06 gaps were within 0.1 eV of VASP's. Its effect on the slabs is untested.", "warnings": ["Nothing tests how far the two crystals would react in time, or whether this interface could be grown. Other faces, endings or oxygen contents can give very different values."], "caution": "Some of these results are doubtful; see the notes after them.", "substrate": {"formula": "ZnGeO3", "space_group": "R-3", "lattice_lengths_A": [4.965, 4.965, 13.788], "face": "(0001)", "cells_in_the_ending": 1, "outer_planes_before_relaxing": "Zn, O₃ at 0.8 Å, Ge₂ at 1.8 Å, O₃ at 2.9 Å", "on_the_relaxed_bare_face": "each element's outermost atom lies at a depth of 0.0 Å for Zn, 0.3 Å for O and 1.2 Å for Ge", "hse06_gap_eV": 4.44, "r2scan_rvv10_gap_without_spin_orbit_coupling_eV": 3.2, "spin_orbit_coupling_included": true, "bare_ionisation_energy_eV": 7.69, "bare_electron_affinity_eV": 3.24}, "film": {"formula": "Ge4As2Te7", "space_group": "R-3m", "lattice_lengths_A": [4.142, 4.142, 70.963], "face": "(0001)", "cells_in_the_ending": 1, "outer_planes_before_relaxing": "Te, As at 1.5 Å", "on_the_relaxed_bare_face": "each element's outermost atom lies at a depth of 0.0 Å for Te, 1.5 Å for As and 4.9 Å for Ge", "note": "The lattice lengths are the unstrained crystal's, and the bare levels the strained film's.", "hse06_gap_eV": 0.12, "r2scan_rvv10_gap_without_spin_orbit_coupling_eV": 0.11, "spin_orbit_coupling_included": true, "bare_ionisation_energy_eV": 4.82, "bare_electron_affinity_eV": 4.7}, "fit": "4 cells of Ge₄As₂Te₇(0001) on 3 of ZnGeO₃(0001), with [2-1-10] along [10-10], in 64.1 Å² and 172 atoms; the film is strained by +3.8% and +3.8% in the plane and −3.3% along its normal", "values": {"valence_offset_eV": 2.16, "conduction_offset_eV": -2.16, "work_of_separation_J_per_m2": 0.52, "shortest_distance_across_A": 2.77, "interface_dipole_eV": -0.79, "alignment": "straddling (type I), with the lower conduction edge in Ge₄As₂Te₇ and the higher valence edge in Ge₄As₂Te₇"}, "standard_errors": {}, "definitions": {"valence_offset_eV": "The film's valence edge less the substrate's.", "conduction_offset_eV": "The film's conduction edge less the substrate's.", "work_of_separation_J_per_m2": "The energy to part the interface into two relaxed slabs, with the film still strained.", "shortest_distance_across_A": "The shortest distance between an atom of the substrate and one of the film.", "interface_dipole_eV": "How far joining raises the film's levels against the substrate's, from where a common vacuum level puts them."}, "search": ["the learned potential PET-MAD, with D3's dispersion, relaxed 32 placings, and has a work of separation of 0.49 J/m² for this one", "ZnGeO₃ ends, before relaxing and in one cell of its face, in Zn, O₃ at 0.8 Å, Ge₂ at 1.8 Å, O₃ at 2.9 Å", "Ge₄As₂Te₇ ends, before relaxing and in one cell of its face, in Te, As at 1.5 Å"], "other_endings": [], "bonding": "shortest distance across 2.77 Å (Te–Zn, the film's atom first); contacts within 1.17 times their covalent radii and 0.7 Å of both atoms' shortest: Te–Zn 4.7 per nm² at 2.77–2.87 Å", "structure": {"cell_A": [[0.0, 8.6, 0.0], [-7.448, -4.3, 0.0], [0.0, 0.0, 53.76]], "symbols": "Zn O O O Ge Ge O O O Zn Zn O O O Ge Ge O O O Zn Zn O O O Ge Ge O O O Zn Zn O O O Ge Ge O O O Zn Zn O O O Ge Ge O O O Zn Zn O O O Ge Ge O O O Zn Zn O O O Ge Ge O O O Zn Zn O O O Ge Ge O O O Zn Zn O O O Ge Ge O O O Zn Zn O O O Ge Ge O O O Zn Zn O O O Ge Ge O O O Zn Zn O O O Ge Ge O O O Zn Te As Te Ge Te Ge Te Ge Te Ge Te As Te Te As Te Ge Te Ge Te Ge Te Ge Te As Te Te As Te Ge Te Ge Te Ge Te Ge Te As Te Te As Te Ge Te Ge Te Ge Te Ge Te As Te", "substrate_atoms": 120, "positions_from_the_learned_potential_A": [[-2.48, 4.3, 7.19], [-3.39, 2.68, 7.47], [-0.95, 1.6, 7.46], [-3.11, 0.02, 7.46], [-4.97, 2.87, 8.42], [-2.48, 1.43, 8.58], [-4.1, 1.6, 9.57], [-6.5, 2.75, 9.57], [-4.3, 4.25, 9.57], [-2.48, 4.3, 10.39], [-4.97, 2.87, 11.29], [-0.86, 1.25, 12.08], [-3.46, 0.12, 12.08], [-3.13, 2.93, 12.08], [-2.48, 1.43, 12.98], [-2.48, 4.3, 13.28], [-1.62, 0.19, 14.19], [-3.99, 1.31, 14.19], [-1.83, 2.8, 14.19], [-4.97, 2.87, 14.97], [-2.48, 1.43, 15.89], [-5.82, 4.11, 16.67], [-3.46, 2.99, 16.67], [-5.62, 1.5, 16.67], [-4.97, 0.0, 17.58], [-4.97, 2.87, 17.88], [-6.59, 3.05, 18.79], [-3.99, 4.18, 18.79], [-4.32, 1.37, 18.79], [-2.48, 1.43, 19.56], [-2.48, 4.31, 20.49], [-3.36, 2.7, 21.26], [-0.95, 1.56, 21.26], [-3.14, 0.04, 21.26], [-4.96, 2.87, 22.27], [-2.49, 1.43, 22.4], [-4.06, 1.61, 23.35], [-6.49, 2.7, 23.4], [-4.31, 4.28, 23.41], [-4.99, 0.02, 23.9], [-4.96, -0.0, 7.19], [-5.87, -1.62, 7.47], [-3.43, 5.9, 7.46], [-5.59, 4.32, 7.46], [-0.0, 2.87, 8.42], [-4.97, 5.73, 8.58], [-6.58, -2.7, 9.57], [-1.53, 2.75, 9.57], [-6.78, -0.05, 9.57], [-4.96, -0.0, 10.39], [-7.45, -1.43, 11.29], [-3.34, 5.55, 12.08], [-5.94, 4.42, 12.08], [-5.62, -1.37, 12.08], [-4.97, 5.73, 12.98], [-4.97, -0.0, 13.28], [-4.11, 4.49, 14.19], [-6.47, -2.99, 14.19], [-4.32, -1.5, 14.19], [-0.0, 2.87, 14.97], [-4.97, 5.73, 15.89], [-0.86, 4.11, 16.67], [-5.94, -1.31, 16.67], [-0.65, 1.5, 16.67], [-7.45, 4.3, 17.58], [-0.0, 2.87, 17.88], [-1.62, 3.05, 18.79], [-6.47, -0.12, 18.79], [-6.8, -2.93, 18.79], [-4.97, -2.87, 19.57], [-4.97, -0.0, 20.49], [-5.84, -1.61, 21.29], [-3.44, 5.86, 21.3], [-5.62, 4.35, 21.3], [-0.01, 2.86, 22.27], [-4.97, -2.86, 22.46], [-6.56, -2.71, 23.41], [-1.55, 2.71, 23.35], [-6.83, -0.03, 23.39], [-0.01, 8.57, 23.86], [-7.45, 4.3, 7.19], [-0.91, 6.98, 7.47], [-5.92, 1.6, 7.46], [-0.62, 4.32, 7.46], [-2.48, 7.17, 8.42], [-0.0, 5.73, 8.58], [-1.62, 5.9, 9.57], [-4.01, -1.55, 9.57], [-1.82, -0.05, 9.57], [-7.45, 4.3, 10.39], [-2.48, -1.43, 11.29], [-5.82, 1.25, 12.08], [-0.97, 4.42, 12.08], [-0.65, 7.23, 12.08], [-7.45, 1.43, 12.98], [-0.0, 8.6, 13.28], [-6.59, 0.19, 14.19], [-1.51, 5.61, 14.19], [-6.8, 2.8, 14.19], [-2.48, 7.17, 14.97], [0.0, 5.73, 15.89], [-3.34, -0.19, 16.67], [-0.97, 7.29, 16.67], [-3.13, 5.8, 16.67], [-2.48, 4.3, 17.58], [-2.48, 7.17, 17.88], [-4.11, -1.25, 18.79], [-1.51, -0.12, 18.79], [-1.83, 5.67, 18.79], [-7.45, 1.43, 19.57], [-7.44, 4.3, 20.49], [-0.87, 7.0, 21.29], [-5.92, 1.56, 21.28], [-0.66, 4.35, 21.28], [-2.49, -1.43, 22.27], [-0.0, 5.73, 22.43], [-1.58, 5.93, 23.4], [-4.04, -1.57, 23.4], [-1.85, -0.01, 23.36], [-2.46, 4.31, 23.87], [-1.27, 7.7, 46.57], [-6.41, -1.16, 45.11], [-3.73, -0.87, 43.26], [-5.12, 5.4, 41.66], [-6.18, -0.82, 39.88], [-3.87, -1.02, 38.24], [-4.94, 5.62, 36.51], [-6.36, -1.01, 34.82], [-3.67, -0.83, 33.15], [-5.13, 1.17, 31.39], [-6.21, -0.85, 29.79], [-4.16, -0.88, 27.98], [-1.35, 3.68, 26.37], [-5.0, 1.25, 46.57], [-2.69, 5.29, 45.11], [-0.01, 5.58, 43.26], [-1.39, 3.25, 41.66], [-2.46, 5.63, 39.88], [-0.15, 5.43, 38.24], [-1.21, 3.47, 36.51], [-2.63, 5.44, 34.82], [-7.39, 1.32, 33.15], [-1.41, 7.62, 31.39], [-2.48, 5.52, 29.77], [-0.09, 5.59, 27.77], [-4.94, 5.64, 26.45], [-1.27, 3.4, 46.57], [-6.41, 3.14, 45.11], [-3.73, 3.43, 43.26], [-5.12, 1.1, 41.66], [-6.18, 3.48, 39.88], [-3.87, 3.28, 38.24], [-4.94, 1.32, 36.51], [-6.36, 3.29, 34.82], [-3.67, 3.47, 33.15], [-5.13, 5.47, 31.39], [-6.24, 3.51, 29.76], [-3.59, 3.77, 27.85], [-1.06, 7.75, 26.4], [-5.0, 5.55, 46.57], [-2.69, 0.99, 45.11], [-0.01, 1.28, 43.26], [-1.39, 7.55, 41.66], [-2.46, 1.33, 39.88], [-0.15, 1.13, 38.24], [-1.21, 7.77, 36.51], [-2.63, 1.14, 34.82], [-7.39, -2.98, 33.15], [-1.41, 3.32, 31.39], [-2.39, 1.28, 29.76], [-0.04, 0.93, 28.06], [-5.1, 1.08, 26.44]], "relaxed_positions_A": [[-2.48, 4.3, 7.19], [-3.39, 2.68, 7.47], [-0.95, 1.6, 7.46], [-3.11, 0.02, 7.46], [-4.97, 2.87, 8.42], [-2.48, 1.43, 8.58], [-4.1, 1.6, 9.57], [-6.5, 2.75, 9.57], [-4.3, 4.25, 9.57], [-2.48, 4.3, 10.39], [-4.97, 2.87, 11.29], [-0.86, 1.25, 12.08], [-3.46, 0.12, 12.08], [-3.13, 2.93, 12.08], [-2.48, 1.43, 12.98], [-2.48, 4.3, 13.28], [-1.62, 0.19, 14.19], [-3.99, 1.31, 14.19], [-1.83, 2.8, 14.19], [-4.97, 2.87, 14.97], [-2.48, 1.43, 15.89], [-5.82, 4.11, 16.67], [-3.46, 2.99, 16.67], [-5.62, 1.5, 16.67], [-4.97, 0.0, 17.58], [-4.97, 2.87, 17.88], [-6.59, 3.05, 18.79], [-3.99, 4.18, 18.79], [-4.32, 1.37, 18.79], [-2.48, 1.43, 19.54], [-2.48, 4.3, 20.49], [-3.36, 2.7, 21.26], [-0.95, 1.56, 21.27], [-3.14, 0.04, 21.26], [-4.96, 2.86, 22.27], [-2.48, 1.43, 22.4], [-4.06, 1.61, 23.37], [-6.49, 2.7, 23.4], [-4.32, 4.27, 23.41], [-4.98, -0.0, 23.83], [-4.96, -0.0, 7.19], [-5.87, -1.62, 7.47], [-3.43, 5.9, 7.46], [-5.59, 4.32, 7.46], [-0.0, 2.87, 8.42], [-4.97, 5.73, 8.58], [-6.58, -2.7, 9.57], [-1.53, 2.75, 9.57], [-6.78, -0.05, 9.57], [-4.96, -0.0, 10.39], [-7.45, -1.43, 11.29], [-3.34, 5.55, 12.08], [-5.94, 4.42, 12.08], [-5.62, -1.37, 12.08], [-4.97, 5.73, 12.98], [-4.97, 0.0, 13.28], [-4.11, 4.49, 14.19], [-6.47, -2.99, 14.19], [-4.32, -1.5, 14.19], [0.0, 2.87, 14.97], [-4.97, 5.73, 15.89], [-0.86, 4.11, 16.67], [-5.94, -1.31, 16.67], [-0.65, 1.5, 16.67], [-7.45, 4.3, 17.58], [0.0, 2.87, 17.88], [-1.62, 3.05, 18.79], [-6.47, -0.12, 18.79], [-6.8, -2.93, 18.79], [-4.97, -2.87, 19.56], [-4.97, -0.0, 20.49], [-5.84, -1.61, 21.29], [-3.44, 5.86, 21.3], [-5.62, 4.35, 21.3], [-0.01, 2.86, 22.27], [-4.97, -2.87, 22.44], [-6.55, -2.69, 23.41], [-1.55, 2.71, 23.36], [-6.83, -0.03, 23.39], [0.01, 8.58, 23.83], [-7.45, 4.3, 7.19], [-0.91, 6.98, 7.47], [-5.92, 1.6, 7.46], [-0.62, 4.32, 7.46], [-2.48, 7.17, 8.42], [-0.0, 5.73, 8.58], [-1.62, 5.9, 9.57], [-4.01, -1.55, 9.57], [-1.82, -0.05, 9.57], [-7.45, 4.3, 10.39], [-2.48, -1.43, 11.29], [-5.82, 1.25, 12.08], [-0.97, 4.42, 12.08], [-0.65, 7.23, 12.08], [-7.45, 1.43, 12.98], [0.0, 8.6, 13.28], [-6.59, 0.19, 14.19], [-1.51, 5.61, 14.19], [-6.8, 2.8, 14.19], [-2.48, 7.17, 14.97], [0.0, 5.73, 15.89], [-3.34, -0.19, 16.67], [-0.97, 7.29, 16.67], [-3.13, 5.8, 16.67], [-2.48, 4.3, 17.58], [-2.48, 7.17, 17.88], [-4.11, -1.25, 18.79], [-1.51, -0.12, 18.79], [-1.83, 5.67, 18.79], [-7.45, 1.43, 19.56], [-7.44, 4.3, 20.49], [-0.87, 6.99, 21.28], [-5.92, 1.56, 21.28], [-0.66, 4.35, 21.28], [-2.48, -1.43, 22.27], [0.0, 5.73, 22.43], [-1.58, 5.94, 23.4], [-4.02, -1.58, 23.4], [-1.85, -0.01, 23.37], [-2.47, 4.32, 23.83], [-1.28, 7.69, 46.6], [-6.42, -1.17, 45.13], [-3.74, -0.88, 43.29], [-5.13, 5.39, 41.69], [-6.19, -0.83, 39.91], [-3.88, -1.03, 38.27], [-4.94, 5.6, 36.54], [-6.36, -1.02, 34.84], [-3.68, -0.84, 33.18], [-5.14, 1.16, 31.42], [-6.23, -0.82, 29.79], [-4.19, -0.85, 27.99], [-1.36, 3.69, 26.32], [-5.0, 1.24, 46.6], [-2.69, 5.28, 45.13], [-0.02, 5.57, 43.29], [-1.4, 3.24, 41.69], [-2.46, 5.62, 39.91], [-0.16, 5.42, 38.27], [-1.22, 3.45, 36.54], [-2.64, 5.43, 34.84], [-7.4, 1.31, 33.18], [-1.42, 7.61, 31.42], [-2.48, 5.51, 29.76], [-0.07, 5.6, 27.64], [-4.92, 5.68, 26.47], [-1.28, 3.39, 46.6], [-6.42, 3.13, 45.13], [-3.74, 3.42, 43.29], [-5.13, 1.09, 41.69], [-6.19, 3.47, 39.91], [-3.88, 3.27, 38.27], [-4.94, 1.3, 36.54], [-6.36, 3.28, 34.84], [-3.68, 3.46, 33.18], [-5.14, 5.46, 31.42], [-6.24, 3.47, 29.77], [-3.57, 3.88, 27.91], [-1.05, 7.78, 26.36], [-5.0, 5.54, 46.6], [-2.69, 0.98, 45.13], [-0.02, 1.27, 43.29], [-1.4, 7.54, 41.69], [-2.46, 1.32, 39.91], [-0.16, 1.12, 38.27], [-1.22, 7.75, 36.54], [-2.64, 1.13, 34.84], [-7.4, -2.99, 33.18], [-1.42, 3.31, 31.42], [-2.38, 1.23, 29.79], [-0.08, 0.91, 28.15], [-5.11, 1.09, 26.37]], "largest_force_eV_per_A": 0.044}, "notes_on_the_results": {"warnings": ["Spin–orbit coupling may close or invert Ge₄As₂Te₇'s gap, so its edges may be out by a few tenths of an eV.", "The comparison with measurements had no search of the whole zone, and took every spin–orbit shift from r²SCAN, so it doesn't test how the edges of Ge₄As₂Te₇ are found here."]}, "run_times": ["structure search with the learned potential PET-MAD and D3 (172 atoms): 522 s on 16 vCPUs (AMD EPYC).", "r²SCAN+rVV10 potentials and edges of a bulk crystal in our DFT code, 2 runs (10 to 13 atoms): 5 to 8 s each on 16 vCPUs (AMD EPYC).", "HSE06 band edges of a bulk crystal in our DFT code, 2 runs (10 to 13 atoms): 26 to 43 s each on 16 vCPUs (AMD EPYC, Intel Xeon).", "r²SCAN+rVV10 relaxation of a slab in our DFT code, 3 runs (52 to 172 atoms): 36 to 457 s each on 16 vCPUs (AMD EPYC).", "r²SCAN+rVV10 single point of a slab in our DFT code, 3 runs (52 to 172 atoms): 48 to 560 s each on 16 vCPUs (AMD EPYC).", "HSE06 band edges of ZnGeO₃, at listed points and over the zone, in our DFT code (10 atoms): 15 s on 16 vCPUs (AMD EPYC).", "HSE06 band edges of Ge₄As₂Te₇, at listed points and over the zone, in our DFT code (13 atoms): 103 s on 16 vCPUs (AMD EPYC).", "HSE06 band edges of Ge₄As₂Te₇ over the zone, without and with spin–orbit coupling, each started from r²SCAN, in our DFT code (13 atoms): 436 s on 16 vCPUs (Intel Xeon)."]}